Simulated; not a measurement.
{"formula": "Zr2PtAu", "space_group": "P2_1/m", "property": "Bader charges", "method": {"name": "r²SCAN, with Bader's analysis of the density", "program": "our DFT code", "known_error": "In our tests on over 100 crystals, our DFT code's and VASP's mean charges of an element differed by 0.01 e in the median, and by about 0.3 e at most, in perchlorates, where our DFT code's match a calculation with all the electrons."}, "notes": ["A Bader charge is not an oxidation state: in a salt it's usually smaller, and in an alloy it also counts how the atoms share the space.", "Our own script averages the atoms' charges, and gives any maximum of the density on a bond between two like atoms of a non-metal or metalloid to those atoms.", "Electrons between the atoms, as in an electride, count as an atom's unless the density has a maximum there.", "The values leave out spin–orbit coupling."], "values": {"mean_charges_e": {"Zr": 1.78, "Pt": -1.94, "Au": -1.63}, "mean_basin_volumes_Å3": {"Zr": 13.9, "Pt": 26.0, "Au": 25.5}}, "structure": {"cell": {"a": 5.544, "b": 4.313, "c": 7.032, "beta": 109.4}, "sites": [["Zr", "2e", 0.2094, 0.25, 0.4341], ["Zr", "2e", 0.226, 0.25, 0.9226], ["Pt", "2e", 0.6773, 0.25, 0.296], ["Au", "2e", 0.6849, 0.25, 0.7923]], "relaxed_in": "r²SCAN", "starting_structure": "a guess, made by putting other elements into another crystal's structure, and relaxing or resizing it with learned potentials"}, "ground_state": {"method": "r²SCAN", "program": "our DFT code", "energy_above_hull_meV_per_atom": 13, "magnetic_order": "none"}, "run_times": {"this_property": ["Our DFT code, r²SCAN single point with Bader charges (8 atoms, 560 k-points): 13 s on 16 vCPUs (AMD EPYC)."]}}